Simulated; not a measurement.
{"reaction": "SnCl4 + GeH3 → SnCl3 + GeH3Cl", "what": "Abstraction in the gas: GeH3 takes Cl from Sn.", "about": "One reaction of two uncharged molecules in the gas. The first is a precursor for atomic layer or chemical vapour deposition, a fragment of one or the product of its earlier exchanges, and the other a co-reactant, etchant, by-product or radical that it may meet. Such reactions run where doses overlap, and are only analogues of those on a surface. The reaction was listed by rule, so the same pair may react faster in another way, and its molecules may never have been made. Each is taken as a monomer, though some, such as BH3 and many of Al's, dimerise. Formulas show which atoms are joined, and no multiple bonds.", "method": {"program": "PySCF 2.15.1, in Gaussian basis sets with density fitting. Elements beyond Kr have scalar-relativistic core potentials, and lighter ones no relativity.", "search": "The learned potential OrbMol-v2 searched each molecule's shapes, conformers and spins. It sought the path from random guesses with the bonds half made, and by drawing the free molecules together, and followed each saddle down on both sides. Isomers of one complex are taken to interconvert freely.", "structures": "The lowest few forms of each molecule and the lowest path's saddles were relaxed in ωB97X-D3(BJ), in def2-TZVP with def2-SVP on C and H. So were that path's intermediates, and the reactants' complex and the deepest one where the potential binds them by over 34 kJ/mol, in one whole spin. That functional also gave the harmonic vibrations (by finite differences), the dipoles, the Mayer bond orders and the Hirshfeld charges, whose free atoms are spherical, spin-restricted Hartree–Fock ones.", "energies": "Single points on those structures in def2-TZVPD, with no counterpoise correction. ωB97M-V is the main method, and each molecule has the spin that is lowest in it. Open shells are unrestricted, and so is a singlet saddle, pair's complex or molecule with a partly filled d shell, where ωB97X-D3(BJ) finds that lower. Those states were tested for stability only in that functional, from which the others start. The d⁰ molecules of Cr, Ru and Os were tested too, unless a doubt says otherwise, but are taken as open shells only where all four functionals prefer that by 8 kJ/mol or more, since exact exchange favours it. Other singlet molecules are restricted and untested. r²SCAN has no exact exchange, and usually puts barriers too low. Spin–orbit coupling is left out, but for the levels of free O, OH and halogen atoms, which are from separate first-order PBE0 runs in our DFT code.", "CCSD(T)": "On restricted Hartree–Fock orbitals with a frozen core, in def2-TZVPP, plus MP2's change on going to def2-QZVPP. It isn't extrapolated to a complete basis. Transition metals' outer s and p shells, and the d shells of Ga to Br and In to I, are correlated in these valence bases with no counterpoise correction, which overbinds their saddles and complexes (by up to 26 kJ/mol, or 39%, in a few tests in MP2).", "thermal_terms": "Ideal gases at 1 bar, of rigid rotors with unscaled harmonic vibrations, each in one conformer. The entropy of modes under about 100 cm⁻¹ is damped by Grimme's formula. All the methods share these terms.", "rates": "Transition-state theory from the free reactants over each saddle, with Eckart's tunnelling. That is in series with their meeting, as hard spheres 5 Å across, and with the products' parting, by detailed balance with such a meeting (or for a single product, with its falling apart at kT/h). They're forward rates, in the limit of high pressure, with any complex in a steady state. An error of 10 kJ/mol changes one eightfold at 300 °C. The shared entropies' error can be tenfold too, and isn't in the spread."}, "known_errors": ["Against measurements on small molecules, ωB97M-V missed three of our five marks. Its reaction enthalpies are off by 7 kJ/mol on average (8%) in 27 cases with no transition metal, which passed, and by 20 (24%) in 14 with one, which missed. Its 16 rates of abstraction are off threefold on average, which passed. Its 12 other rates are off twentyfold, and their changes between like cases by 106%, which missed. The worst are its only two of transition metals: Ti(NMe2)4 with NH3 is ten million times too slow, for no known reason, and Fe(CO)4 with H2, which changes spin, 20,000 times too fast. Its 20 activation energies are off by 7 kJ/mol (42%), which missed. In that order CCSD(T), which lacks that Ti case, is off by 6%, 16%, elevenfold, eightfold and 21%. Four more cases have no calculated rate. Nearly all the rates are of silanes and germanes, and none is of Mo, W, Ru, Rh or Ir, nor of an exchange between centres, a silylation, an addition to an oxo or a transfer of O.", "In 47 random cases with a rate, most of them small, a separate search from other random starts gave one over ten times higher in 1 (2%), by 300,000 times, and over ten times lower in 2.", "DFT refines only the potential's lowest saddle for a stage, unless that fails. "], "molecules": {"SnCl4": {"spin": "singlet", "reacting_bonds": ["Sn–Cl 2.28 Å, order 1.04"], "charges_e": ["Sn +0.56"], "dipole_D": 0.02, "symmetry_number": 12}, "GeH3": {"spin": "doublet", "dipole_D": 0.02, "symmetry_number": 3}, "SnCl3": {"spin": "doublet", "charges_e": ["Sn +0.51"], "dipole_D": 2.12, "symmetry_number": 3}, "GeH3Cl": {"spin": "singlet", "reacting_bonds": ["Ge–Cl 2.15 Å, order 1.01"], "charges_e": ["Ge +0.33"], "dipole_D": 2.04, "symmetry_number": 3}}, "reaction_enthalpy_at_298_K_kJ_mol": {"ωB97M-V": -61.2, "PW6B95-D3(BJ)": -71.8, "PBE0-D3(BJ)": -65.7, "r²SCAN-D4": -66.0, "CCSD(T)": -51.6, "range": "20.2 kJ/mol, 32% of their mean size", "signs": "agree"}, "of_which_zero_point_kJ_mol": 7.4, "reaction_entropy_at_298_K_J_mol_K": 18.4, "ωB97M-V_reaction_free_energy_at_1_bar_kJ_mol": {"100 °C": -68.2, "200 °C": -70.2, "300 °C": -72.1, "400 °C": -73.9}, "paths": [{"whole_spin": "doublet", "tries": 192, "path": "The lowest found. A lower one may exist.", "stages": [{"saddle_between": "the reactants' complex and the products' complex, by descents in DFT", "imaginary_mode_cm-1": "284i", "enthalpy_over_the_free_reactants_at_298_K_kJ_mol": {"ωB97M-V": 16.8, "PW6B95-D3(BJ)": -6.5, "PBE0-D3(BJ)": -6.9, "r²SCAN-D4": -11.2, "CCSD(T)": 16.7, "range": "28.0 kJ/mol, 241% of their mean size", "signs": "differ"}, "of_which_zero_point_kJ_mol": 1.6, "entropy_at_298_K_J_mol_K": -111.2, "parting": ["Sn–Cl 2.39 Å, order 0.81"], "forming": ["Ge–Cl 2.69 Å, order 0.28"], "other_bonds_between_the_two": ["Sn–Ge 5.08 Å, order 0.12"], "charge_on_the_first_reactants_atoms_e": -0.1, "spin_on_them": 0.38, "structure_Å": "Sn 0.00 0.00 0.00; Cl -0.40 1.83 1.33; Cl 2.25 -0.44 0.05; Cl -1.10 -1.80 0.91; Cl -0.73 0.40 -2.24; Ge -1.60 0.85 -4.75; H -2.31 2.21 -4.71; H -2.56 -0.31 -5.06; H -0.37 0.85 -5.66"}]}], "rates": {"°C": [100, 200, 300, 400], "log10_rate_constant_cm3_per_molecule_and_s": {"ωB97M-V": [-14.7, -14.1, -13.8, -13.5], "PW6B95-D3(BJ)": [-11.5, -11.6, -11.7, -11.7], "PBE0-D3(BJ)": [-11.4, -11.6, -11.6, -11.7], "r²SCAN-D4": [-10.8, -11.1, -11.2, -11.3], "CCSD(T)": [-14.7, -14.1, -13.8, -13.5], "range": [3.9, 3.0, 2.6, 2.2]}, "ωB97M-V_log10_chance_per_collision": [-5.2, -4.7, -4.3, -4.1], "ωB97M-V_limited_at_300_°C_by": "a saddle", "ωB97M-V_tunnelling_factor_at_the_highest_saddle": [1.1, 1.0, 1.0, 1.0]}, "run_times": ["search over shapes, conformers and spins, with the learned potential OrbMol-v2, 4 runs (4 to 5 atoms): 11 to 13 s each on 4 vCPUs (AMD EPYC, Intel Xeon).", "ωB97X-D3(BJ) relaxations and vibrations, and single points in four functionals, in PySCF, 2 runs (4 to 5 atoms): 143 to 148 s each on 8 vCPUs (AMD EPYC, Intel Xeon).", "ωB97X-D3(BJ) relaxations and vibrations, and single points in four functionals, in PySCF, 2 runs (4 to 5 atoms): 32 to 82 s each on 4 vCPUs (AMD EPYC).", "search for a reaction's path, with the learned potential OrbMol-v2, 2 runs (9 atoms): 138 to 236 s each on 16 vCPUs (AMD EPYC).", "ωB97X-D3(BJ) saddle search and vibrations, and single points in four functionals, in PySCF (9 atoms): 2,471 s on 8 vCPUs (AMD EPYC).", "CCSD(T) in a triple-zeta basis, and MP2 in that and a quadruple-zeta one, in PySCF (9 atoms): 6,798 s on 32 vCPUs (AMD EPYC).", "CCSD(T) in a triple-zeta basis, and MP2 in that and a quadruple-zeta one, in PySCF, 2 runs (4 to 5 atoms): 290 to 489 s each on 8 vCPUs (AMD EPYC).", "CCSD(T) in a triple-zeta basis, and MP2 in that and a quadruple-zeta one, in PySCF, 2 runs (4 to 5 atoms): 41 to 65 s each on 4 vCPUs (AMD EPYC)."]}